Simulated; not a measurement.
{"formula": "Cs2As2O5", "space_group": "P1", "property": "band gap", "method": {"name": "HSE06, without phonons or spin–orbit coupling, but for the values that name the coupling", "program": "dft", "known_error": "In our tests on crystals other than halides to which it gave 4 to 6 eV, HSE06 missed 14 measured band gaps by 0.4 eV on average, nearly always too narrow, and 28 edges of absorption by as much, either way."}, "notes": ["Coordinates of k are in the reciprocal axes of the conventional cell."], "caution": "The crystal's structure or ground state is in some doubt; see the notes after the results.", "values": {"band_gap_eV": 5.29, "gap_type": "indirect", "valence_top_at": "zone-boundary point k = (0.5, 0.5, 0.5)", "conduction_bottom_at": "zone-boundary point k = (0, 0.5, 0.5)", "least_direct_gap_eV": 5.43, "least_direct_gap_at": "zone-boundary point k = (0, 0.5, 0.5)", "band_gap_with_spin_orbit_eV": 5.28}, "structure": {"cell": {"a": 5.131, "b": 7.056, "c": 6.637, "alpha": 60.44, "beta": 74.12, "gamma": 62.89}, "sites": [["Cs", "1a", 0, 0, 0], ["Cs", "1a", 0.2055, 0.2985, 0.3352], ["As", "1a", 0.4052, 0.5779, 0.6211], ["As", "1a", 0.7821, 0.7292, 0.7019], ["O", "1a", 0.078, 0.4699, 0.8342], ["O", "1a", 0.0891, 0.8454, 0.5232], ["O", "1a", 0.5171, 0.5654, 0.8615], ["O", "1a", 0.6046, -0.0605, 0.7936], ["O", "1a", 0.6743, 0.765, 0.454]], "relaxed_in": "r²SCAN", "starting_structure": "a guess, made by putting other elements into a known structure and scaling its cell"}, "ground_state": {"method": "r²SCAN", "program": "dft", "energy_above_hull_meV_per_atom": 42, "band_gap_eV": 4.42, "magnetic_order": "none"}, "notes_on_the_results": {"notes": ["The gap with spin–orbit coupling is HSE06's, less the 0.01 eV that the coupling takes from the gap in r²SCAN on this structure.", "The remaining notes are on the crystal's structure and ground state.", "The crystal's relaxation moved far from the starting structure."]}, "run_times": {"this_property": ["HSE06 single point with band energies (9 atoms, 36 k-points, bands at 7 k-points): 8 s on 16 vCPUs (AMD EPYC).", "r²SCAN+SOC single point with band energies (9 atoms, 60 k-points, with a search for the band edges over many further k-points): 32 s on 16 vCPUs (Intel Xeon).", "Together these used 11 vCPU-minutes.", "Of these, the runs added for a study of the band edges with spin–orbit coupling (methods run: r²SCAN+SOC) used 8.5 vCPU-minutes.", "A calculation may also rest on runs that weren't added for it."]}}